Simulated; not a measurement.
{"property": "nucleation of a metal on a surface: a small cluster, flat against heaped", "metal": "Au", "atoms": 4, "substrate": "hydroxylated monoclinic HfO₂(-111), with 2.3 terminal OH and 2.3 bridging OH per nm²", "series": ["Au clusters on hydroxylated monoclinic HfO₂(-111), with 2.3 terminal OH and 2.3 bridging OH per nm², by the number of atoms", "Clusters of 4 atoms on hydroxylated monoclinic HfO₂(-111), with 2.3 terminal OH and 2.3 bridging OH per nm², by the metal", "Clusters of 4 Au atoms, by the substrate"], "slab": "The slab was cut from the bulk crystal, with 3 trilayers, of which the lowest is held. Water was split on it, at places that were sought with the learned potential PET-MAD and ranked in r²SCAN+rVV10. Its back has the same ending, which is held too. Its cell has 126 atoms. A terminal OH can lean over to bridge two Hf at almost no change of energy, so an adsorbate can move it. On the like face of ZrO₂ every OH is bridging.", "method": "Plane-wave PAW DFT, with a dipole correction, a 2×2 k-mesh and 0.03 eV of Gaussian smearing, from which the energies are extrapolated to none. r²SCAN+rVV10 (cutoff 570 eV) chose the structures. PBEsol (510 eV) and rev-vdW-DF2 (510 eV) relaxed those again wherever they give a value, with no wider search. All are on r²SCAN+rVV10's lattice. HSE06+D3(BJ) (510 eV) gives single points on r²SCAN+rVV10's structures. In the DFT code each final energy had a search for lower electronic states with collinear spins, which doesn't try every magnetic order. There is no spin–orbit, zero-point or thermal term, and no vibrations were calculated. The free atom is in each method's lowest state, which needn't be the real atom's.", "search": "The learned potentials PET-MAD-S v1.6.0 and PET-OMat-S v1.0.0 (with D3) and a third one relaxed 450 random, grown and altered starts, and any that split or came within 4.3 Å of its periodic image was dropped. r²SCAN+rVV10 at 450 eV on a 1×1 k-mesh shifted off Γ began to relax 20 of their low structures, and went on with 7, of which 2 had the full settings. A potential also chose some of the relaxations' steps, but every structure here ends on DFT's own forces (at most 0.06 eV/Å, or 0.08 in the other relaxed methods).", "definitions": "A cluster is heaped if an atom sits on top of others, or stands over 1.2 Å above one and clearly further from the slab, so an upright one counts. Any other is called flat, and can be tilted, puckered or even three-dimensional. Either may be a saddle. One under which a bond of the slab has parted counts apart, as reacted. Reactions, alloying and defects weren't searched for. But for their difference, the energies are of the lower of flat and heaped, and a positive binding is a gain.", "known_errors": "This method missed our own marks against measurements. In r²SCAN+rVV10, dimers' binding on metals had a median error of 47% (0.09 eV; always guessing the measured median gives 34%), too strong in 6 of 14, with the right sign in 10 of 11 changes over 0.1 eV. Lone atoms' binding, nearly all on metals, had a median error of 26% (0.53 eV; always guessing the measured median gives 15%), too strong in 21 of 26, with the right sign in 48 of 62 changes over 0.1 eV. Whether the flat cluster of six is the lower gave the observed wetting in 50 of 59 pairs, and wrongly said 'wets' in 9 and 'does not wet' in 0, while guessing that metals alone are wetted gets 50. No nitride, silica or passivated face was among these. A search of twice the effort from another seed, on 25 random pairs of this sort, ended over 0.1 eV lower for 8 of 129 structures and as much higher for 1 (by at most 1.2 eV, or 11% of that one's binding against free atoms). It found 6 forms that the first hadn't, and missed 3. With a denser mesh (and a metal one layer thicker) or a wider sheet, the binding per atom of 12 clusters of four against free atoms moved by at most 0.09 eV (2%). Heaped less flat moved by at most 0.11 eV (10% of its mean size), but for one case whose new search missed the lowest heap, by 2.0 eV.", "energies_eV": {"heaped less flat, for the whole cluster (positive if flat is lower)": {"r²SCAN+rVV10": 0.56, "PBEsol": 0.48, "rev-vdW-DF2": 0.36, "HSE06+D3(BJ)": 0.49}, "binding per atom, against lone adatoms": {"r²SCAN+rVV10": 1.42, "PBEsol": 1.56, "rev-vdW-DF2": 1.37, "HSE06+D3(BJ)": 1.41}, "binding of the last atom, against a lone adatom": {"r²SCAN+rVV10": 2.5, "PBEsol": 2.7, "rev-vdW-DF2": 2.38}, "energy per atom over the bulk metal": {"r²SCAN+rVV10": 1.11, "PBEsol": 1.15, "rev-vdW-DF2": 1.03}, "binding per atom, against free atoms": {"r²SCAN+rVV10": 2.7, "PBEsol": 2.58, "rev-vdW-DF2": 2.34, "HSE06+D3(BJ)": 2.41}, "binding against two clusters, of 2 and 2 atoms": {"r²SCAN+rVV10": 0.7, "PBEsol": 0.76, "rev-vdW-DF2": 0.59, "HSE06+D3(BJ)": 0.67}}, "agreement_on_the_sign": {"heaped less flat, for the whole cluster (positive if flat is lower)": "all 4 methods agree", "binding per atom, against lone adatoms": "all 4 methods agree"}, "structures_in_r²SCAN+rVV10": {"surface_cell_ang": [[11.87, 0.0], [-4.94, 11.03]], "flat": {"shape": "planar", "raised_atoms": 0, "distances_between_neighbours_ang": [2.51, 2.54, 2.66, 2.71], "each_atom's_nearest_in_the_slab_ang": ["O 2.80", "O 2.19", "O 2.15", "O 2.21"], "heights_over_the_clean_slab's_highest_atom_but_H_ang": [1.37, 0.96, 0.87, 0.82], "largest_move_of_a_slab_atom_but_H_ang": 1.48, "bader_charge_e": -0.22, "atoms'_Hirshfeld_moments_muB": [0.0, 0.0, 0.0, 0.0], "moment_of_the_cell_muB": 0.0, "highest_filled_and_lowest_empty_level_on_the_mesh_from_the_vacuum_eV": [-5.48, -2.56], "binding_within_the_cluster_lifted_off_and_frozen_eV": 6.63, "binding_of_that_frozen_cluster_to_the_slab_eV": 4.19, "distance_to_its_periodic_image_ang": 8.1, "atoms_from_its_middle_ang": ["Au -0.10 -0.55 0.36", "Au -0.48 2.09 -0.05", "Au 1.88 1.15 -0.13", "Au -1.29 -2.69 -0.18"], "nearest_slab_atoms_ang": ["O 3.79 0.71 -1.00", "O -2.03 3.41 -0.86", "O -2.66 -4.26 -0.93", "H 2.29 3.53 -1.01", "H 4.40 0.21 -0.45", "O 0.04 3.30 -2.49", "H -2.84 3.54 -0.36", "O -0.78 -0.31 -2.34", "H -3.49 -4.43 -0.49", "O -0.57 -4.18 -2.50", "Hf 0.29 -2.16 -2.54", "H -3.04 1.13 -1.05", "O 2.46 1.82 -3.06", "Hf 0.47 1.24 -2.87", "O 1.66 -0.58 -2.74", "Hf -2.64 -3.75 -2.94", "H 1.97 -3.42 -0.73"]}, "heaped": {"shape": "planar", "raised_atoms": 1, "distances_between_neighbours_ang": [2.5, 2.52, 2.68, 2.73], "each_atom's_nearest_in_the_slab_ang": ["O 2.08", "O 2.88", "O 2.18", "H 2.40"], "heights_over_the_clean_slab's_highest_atom_but_H_ang": [0.99, 1.46, 0.79, 2.22], "largest_move_of_a_slab_atom_but_H_ang": 1.41, "bader_charge_e": -0.17, "atoms'_Hirshfeld_moments_muB": [0.0, 0.0, 0.0, 0.0], "moment_of_the_cell_muB": 0.0, "highest_filled_and_lowest_empty_level_on_the_mesh_from_the_vacuum_eV": [-5.69, -3.3], "binding_within_the_cluster_lifted_off_and_frozen_eV": 6.68, "binding_of_that_frozen_cluster_to_the_slab_eV": 3.58, "distance_to_its_periodic_image_ang": 8.1, "atoms_from_its_middle_ang": ["Au 1.84 1.20 -0.38", "Au -0.17 -0.58 0.10", "Au -1.46 -2.61 -0.58", "Au -0.21 1.99 0.86"], "nearest_slab_atoms_ang": ["O 3.60 0.66 -1.35", "O -3.03 -3.97 -1.24", "H -1.63 2.86 -0.86", "H 2.20 3.58 -1.35", "H 4.21 0.16 -0.80", "H -3.04 -4.84 -0.85", "O -0.75 -4.19 -2.83", "Hf 0.13 -2.14 -2.90", "O -0.93 -0.27 -2.66", "O 2.32 1.82 -3.36", "Hf -2.82 -3.73 -3.30", "O 1.50 -0.57 -3.10", "Hf 0.32 1.26 -3.27", "O -2.45 3.00 -1.37"]}}, "states_in_HSE06+D3(BJ)": {"flat": {"moment_of_the_cell_muB": 0.0, "highest_filled_and_lowest_empty_level_on_the_mesh_from_the_vacuum_eV": [-5.68, -2.2]}, "heaped": {"moment_of_the_cell_muB": 0.0, "highest_filled_and_lowest_empty_level_on_the_mesh_from_the_vacuum_eV": [-5.87, -2.93]}, "clean slab": {"band_edges_from_the_vacuum_on_a_2x2_mesh_through_Gamma_eV": [-7.74, -1.76]}, "D3's_part_of_heaped_less_flat_which_can_jump_with_coordination_eV": 0.2}, "lone_adatom": {"binding_against_the_free_atom_eV": {"r²SCAN+rVV10": 1.28, "PBEsol": 1.02, "rev-vdW-DF2": 0.98, "HSE06+D3(BJ)": 1.0}, "in_r²SCAN+rVV10": {"each_atom's_nearest_in_the_slab_ang": ["O 2.25"], "heights_over_the_clean_slab's_highest_atom_but_H_ang": [0.83], "largest_move_of_a_slab_atom_but_H_ang": 0.25, "bader_charge_e": -0.09, "atoms'_Hirshfeld_moments_muB": [0.7], "moment_of_the_cell_muB": 1.0, "highest_filled_and_lowest_empty_level_on_the_mesh_from_the_vacuum_eV": [-5.46, -4.05]}}, "free_atom's_unpaired_electrons": {"r²SCAN+rVV10": 1.0, "PBEsol": 1.0, "rev-vdW-DF2": 1.0, "HSE06+D3(BJ)": 1.0}, "bulk_metal_cohesive_energy_eV": {"r²SCAN+rVV10": 3.82, "PBEsol": 3.73, "rev-vdW-DF2": 3.37}, "clean_slab_in_r²SCAN+rVV10": {"band_edges_from_the_vacuum_on_a_2x2_mesh_through_Gamma_eV": [-7.01, -2.15]}, "other_runs": "Those of the lone adatom, the clean slab and the other references are in this pair's record of two atoms, and each smaller cluster's in its own.", "run_times": ["relaxations with a learned potential, and not DFT, 5 runs (130 atoms): 1 to 21 s each on one shared H100.", "search for a cluster's structures on the learned potential PET-MAD-S v1.6.0 (130 atoms): 1,112 s on 8 vCPUs (AMD EPYC).", "search for a cluster's structures on the learned potential PET-OMat-S v1.0.0 (130 atoms): 625 s on 8 vCPUs (Intel Xeon).", "r²SCAN+rVV10 points of a first look at a cluster, in the DFT code, 10 runs (130 atoms): 228 to 642 s each on 8 vCPUs (AMD EPYC, Intel Xeon).", "r²SCAN+rVV10 points of a first look at a cluster (first steps chosen on PET-OMat-S v1.0.0, corrected to them), in the DFT code, 6 runs (130 atoms): 188 to 523 s each on 8 vCPUs (AMD EPYC, Intel Xeon).", "r²SCAN+rVV10 points of a first look at a cluster (first steps chosen on PET-MAD-S v1.6.0, corrected to them), in the DFT code, 4 runs (130 atoms): 212 to 694 s each on 8 vCPUs (AMD EPYC, Intel Xeon).", "r²SCAN+rVV10 points that relax a cluster (first steps chosen on PET-MAD-S v1.6.0, corrected to them), in the DFT code, 2 runs (130 atoms): 76 to 230 s each on 8 vCPUs (AMD EPYC, Intel Xeon).", "r²SCAN+rVV10 points that relax a cluster, in the DFT code, 3 runs (130 atoms): 50 to 113 s each on 8 vCPUs (AMD EPYC).", "r²SCAN+rVV10 points that relax a cluster (first steps chosen on PET-OMat-S v1.0.0, corrected to them), in the DFT code, 2 runs (130 atoms): 70 to 203 s each on 8 vCPUs (AMD EPYC, Intel Xeon).", "r²SCAN+rVV10 points that relax a cluster, with the search for lower states (first steps chosen on PET-MAD-S v1.6.0, corrected to them), in the DFT code (130 atoms): 754 s on 16 vCPUs (AMD EPYC).", "r²SCAN+rVV10 points that relax a cluster, with the search for lower states (first steps chosen on PET-OMat-S v1.0.0, corrected to them), in the DFT code (130 atoms): 1,837 s on 16 vCPUs (Intel Xeon).", "PBEsol points that relax a cluster, with the search for lower states (first steps chosen on PET-MAD-S v1.6.0, corrected to them), in the DFT code (130 atoms): 526 s on 16 vCPUs (Intel Xeon).", "rev-vdW-DF2 points that relax a cluster, with the search for lower states (first steps chosen on PET-MAD-S v1.6.0, corrected to them), in the DFT code (130 atoms): 229 s on 16 vCPUs (AMD EPYC).", "HSE06+D3(BJ) single point, with no result as it ran out of memory, 2 runs: 2,996 to 3,397 s each on 32 vCPUs (AMD EPYC 9755).", "HSE06+D3(BJ) single point of a cluster on its slab, with the search for lower states, in the DFT code, 2 runs (130 atoms): 103 to 105 s each on one H100.", "r²SCAN+rVV10 single points of a cluster lifted off its slab, with the search for lower states, in the DFT code, 2 runs (4 atoms): 99 s each on 8 vCPUs (AMD EPYC 9755).", "PBEsol points that relax a cluster, with the search for lower states (first steps chosen on PET-OMat-S v1.0.0, corrected to them), in the DFT code (130 atoms): 279 s on 16 vCPUs (Intel Xeon).", "rev-vdW-DF2 points that relax a cluster, with the search for lower states (first steps chosen on PET-OMat-S v1.0.0, corrected to them), in the DFT code (130 atoms): 1,155 s on 16 vCPUs (Intel Xeon)."]}